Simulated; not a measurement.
{"film": "amorphous In–Ga–Zn oxide (In:Ga:Zn = 1:1:4)", "defect": "one F in place of an O", "series": "F atoms in place of O in amorphous In–Ga–Zn oxide (In:Ga:Zn = 1:1:4), from site to site", "method": "Plane-wave PAW DFT in our DFT code, at the one k-point (¼, ¼, ¼) and at the film's own fixed lattice. r²SCAN found the structures, with the middle of a smooth cutoff at 330 eV in the searches and then at 540 eV. HSE06, DD-PBE0 and HISS are single points at those structures, at 510 eV. DD-PBE0 has 1/ε∞ = 0.272 of exact exchange, by the film's calculated ε∞, and HISS is a double range-separated hybrid. An even number of electrons was relaxed without spin, and then tested for a lower magnetic state in r²SCAN, but not in the hybrids. \"HSE06, relaxed\" is no single point, but has each structure converged again in HSE06. At each charge DFT relaxed starting structures about the site. Where a first round of those gave a form of the wanted sort, with an even number of electrons, a learned potential proposed more. The lowest form of that sort was taken, which needn't be the lowest in the cell. Where hops were searched, it then settled, step by step, into any lower minimum that it reaches with its charge kept, either over less than 0.2 eV or, if that minimum is no hop away, by a way no higher than its lowest hop. The film wasn't annealed about it. At +1 it's the ion F⁻ at the chosen O's site, or within 2.5 Å of it. At −1, r²SCAN searched for a form that traps two further electrons on metals, of which one lies within 4.2 Å of that site or of the ion. Where there is none, or the level (+1/−1) lies over the conduction edge, it's a shallow donor as far as this search shows, and any such trap is at most metastable. Its starts had the ion at or beside its site, so that form and level are for an ion that has had no time to diffuse away. Parting into a neutral vacancy and a distant ion is often lower, and is estimated apart, where both were calculated. That adds the vacancy's formation energy to that of the added ion that is its cell's lowest in r²SCAN, with no interaction or barrier. Charge 0 wasn't searched, since all three traps of one electron that we tested gave it to the band in a larger cell. A hop moves the defect by over 1.5 Å, or changes which anions are bonded to each other. It keeps its charge all the way, and in r²SCAN has a barrier back of at least 0.15 eV. Ways on which the charge leaves for a band weren't aimed at, and don't count. A move of under 2.5 Å counts only if the ion both loses a metal and gains one. Changing places with an O was hardly searched. A hop may only cross the void that it's in, and leaving that can take several times as much, so the lowest doesn't show how mobile it is. Its hops were aimed at places between the film's atoms. Most leave its own site vacant, though an O may move in. Those by way of a second vacancy, which may be far lower, weren't searched. A hop's barrier is r²SCAN's highest saddle over the start, with no zero-point energy or correction for images. Where it has several, those within 0.1 eV of that one were tested too, and some lower ones, as where its prefactor is large. Its rate adds the waiting time over any of them that lengthens the wait by a quarter or more in some method. An untested one may still be the slowest. A rate is along that one way, and counts no time in any minimum but the start. A hop's end may fall further. A single hop may be undone, so these aren't the activation energies of diffusion. Climbing-image nudged elastic bands (NEBs) ran towards the likeliest neighbouring minima. A saddle was sought at each hump, and any that converged was relaxed down both sides, until saddles, or NEBs with no hump, joined the two ends, or a few rounds had run. The lowest hops found are given, with each sort of end in turn. Rates are from harmonic transition-state theory with quantum modes and no thermal expansion, times Skodje and Truhlar's tunnelling factor for a parabolic barrier. A prefactor is one saddle's rate divided by exp(−barrier/kT), so it includes the zero-point energy, which the barrier leaves out. Every method's rate has r²SCAN's prefactor, in which any other mode within 15 cm⁻¹ of zero counts as 15. The modes are the whole cell's, at the lower cutoff. Structures and charges are r²SCAN's. A way that was still unjoined after a few rounds of NEBs was dropped, unless those put it under every joined hop, in which case more were run. In, Ga and Zn count as bonded to O, F or N within 2.65, 2.35 and 2.5 Å, and to Cl within 0.35 more. Two anions are bonded within 2.1 Å, or 2.3 with Cl. A metal's count of O leaves out an added O₂. Its bond to O is broken or made if it passes that length by 0.15 Å on both sides.", "film's_making": "The film is modelled by 6 cubic, periodic and stoichiometric cells of 156 atoms, with no surface and no hydrogen of their own. A learned potential cooled each from a melt, at 10 K/ps from 1,900 to 700 K, at no pressure. 2 more of this film's cells were dropped for beginning to crystallise. r²SCAN relaxed the cells to zero pressure, though a cube keeps a shear stress of about 1 GPa, and aged them: it put a vacancy (neutral, and +2) or a proton at each O, or a hydride beside each metal atom, relaxed, undid that and relaxed again, and kept any form that was over 0.04 eV lower with no O–O or metal–metal bond. A wider search can still find lower ones. A sputtered or ALD film isn't made so, and its structure may differ.", "known_errors": "At 14 sites of seven such defects in two compositions, r²SCAN's search was repeated with about twice the starts and paths. Two, of F and Cl in an O's place, found lower starts and hadn't ended. Of the others' 14 lowest barriers, eight stayed within 0.05 eV, and six fell, by 3 to 23%, so a lower hop is often missed. Converged again in cells four times as large, in r²SCAN at the lower cutoff, 13 barriers moved by 0.06 eV (root mean square; 4% of their mean), and one of them by about 20%. Another, which moves 26 atoms, didn't converge there. At the same structures, 94 r²SCAN barriers, none of them O₂'s, differed in VASP by 0.05 eV (root mean square; 4% of their mean), and the oxide ion's by 9%. Against the RPA at the same structures, 131 barriers of F, Cl, N₂ and the oxide ion differed by 8% in r²SCAN, 4% in HSE06, 5% in DD-PBE0 and 14% in HISS (root mean squares, over their mean of 1.3 eV). These defects' prefactors weren't tested, and nor was the harmonic approximation.", "lab_check": "We know of no measured barrier or rate that is surely this defect's, so these values are unchecked.", "cell": {"atoms": "In12 Ga12 Zn48 O84", "side_Å": 12.55, "film's_density_g/cm³": 5.7}, "site": "cell 5, site 98 (InZn3), an O that was chosen at random, apart from its cell's others", "charges": [{"charge": "+1", "start": {"it_is": "a fluoride ion", "its_anions": [{"atom": "F", "its_metals_(and_how_many_O_each_has)": "Zn at 1.96 Å (3 O), Zn at 2.06 Å (4 O), Zn at 2.06 Å (3 O), In at 2.53 Å (5 O)", "Bader_charge_e": -0.8}]}, "search": "18 relaxations at neighbouring places, 12 NEBs and 12 saddles, some of which may be the same", "hops": [{"hop": "F moves to another place", "its_move_Å": 2.68, "its_metals": {"kept": "Zn", "lost": "InZn2", "gained": "In"}, "from_its_site_at_the_start_and_the_end_Å": [0.1, 2.8], "an_O_ends_within_1_Å_of_where_it_was": false, "saddles_on_the_way": 2, "at_the_highest": "a rearrangement on the way", "film's_change": {"furthest_move": "F by 2.68 Å", "move_over_0.5_Å": "1 F, 4 O, 1 Zn and 1 In", "bonds_broken": "2 In–O and 4 Zn–O", "bonds_made": "1 In–O and 4 Zn–O"}, "saddle": {"its_unstable_mode_moves_most": "O", "its_anions": [{"atom": "F", "its_metals_(and_how_many_O_each_has)": "Zn at 1.94 Å (3 O), In at 2.22 Å (6 O), Zn at 2.31 Å (3 O)", "Bader_charge_e": -0.79}], "moving_O's_metals": "Zn at 1.82 Å (3 O), Ga at 1.85 Å (4 O)", "atoms_within_3.5_Å_of_the_moving_O_xyz": "O 0.00 0.00 0.00; Zn -0.87 0.47 -1.53; Ga 0.58 1.00 1.44; Zn -2.21 -0.21 1.20; O -0.99 0.77 2.49; O 0.63 -0.31 -2.73; O 1.31 -2.16 1.31; F -2.75 0.92 -0.28; In 2.36 0.37 -1.77; O 0.78 2.78 0.89; In -0.38 -2.99 0.47; O 2.12 0.54 2.33; O -1.80 -2.11 1.82; O 0.87 -2.97 -1.32; Ga 2.32 -2.54 -0.20", "imaginary_wavenumber_cm⁻¹": 140}, "end": {"it_is": "a fluoride ion", "its_anions": [{"atom": "F", "its_metals_(and_how_many_O_each_has)": "Zn at 2.02 Å (4 O), In at 2.12 Å (5 O)", "Bader_charge_e": -0.79}]}, "end_over_the_start_eV": {"r²SCAN": 0.21, "HSE06": 0.29, "DD-PBE0": 0.34, "HISS": 0.57, "HSE06, relaxed": 0.29}, "barrier_eV": {"r²SCAN": 0.98, "HSE06": 1.08, "DD-PBE0": 1.11, "HISS": 1.29, "HSE06, relaxed": 1.07}, "barrier's_range_across_methods": {"eV": 0.31, "percent_of_their_mean": 28}, "zero-point_change_eV": -0.06, "rates": {"100 °C": {"prefactor_THz": 430.0, "log10_of_the_rate_per_second": {"r²SCAN": 1.4, "HSE06": 0.1, "DD-PBE0": -0.4, "HISS": -2.7, "HSE06, relaxed": 0.1}, "range_in_decades": 4.2}, "250 °C": {"prefactor_THz": 360.0, "log10_of_the_rate_per_second": {"r²SCAN": 5.1, "HSE06": 4.2, "DD-PBE0": 3.8, "HISS": 2.2, "HSE06, relaxed": 4.2}, "range_in_decades": 3.0}, "400 °C": {"prefactor_THz": 340.0, "log10_of_the_rate_per_second": {"r²SCAN": 7.2, "HSE06": 6.5, "DD-PBE0": 6.2, "HISS": 4.9, "HSE06, relaxed": 6.5}, "range_in_decades": 2.3}}}], "barriers_of_the_other_hops_that_were_found,_in_r²SCAN_at_the_lower_cutoff_eV": [2.26, 2.6], "notes": ["r²SCAN's search also met a minimum 0.13 eV under the start, with the defect 3.0 Å away and 2 of the atoms moved by over 0.5 Å."]}], "note_on_the_runs": "A run of rough relaxations has up to four, with the time of all and the steps of the longest.", "run_times": ["rough r²SCAN relaxations of a search, in our DFT code, 5 runs (156 atoms): 445 to 2,094 s each on 4 vCPUs (AMD EPYC, Intel Xeon).", "rough r²SCAN bands, with their saddles and descents, in our DFT code, 12 runs (156 atoms): 210 to 6,384 s each on 4 vCPUs (AMD EPYC, Intel Xeon).", "r²SCAN saddle search and single point, in our DFT code (156 atoms): 413 s on 8 vCPUs (Intel Xeon).", "single points in HSE06, DD-PBE0, HISS, with the search for lower states, in our DFT code, 2 runs (156 atoms): 1,650 to 1,685 s each on 16 vCPUs (Intel Xeon).", "HSE06 saddle search and single point, in our DFT code (156 atoms): 1,507 s on 16 vCPUs (Intel Xeon).", "r²SCAN relaxation and single point, in our DFT code (156 atoms): 325 s on 8 vCPUs (Intel Xeon).", "HSE06 relaxation and single point, in our DFT code (156 atoms): 29 s on one H100.", "the whole cell's rough r²SCAN force constants, by finite differences, in our DFT code, 2 runs (156 atoms): 178 to 218 s each on one H100."]}